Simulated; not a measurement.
{"material": "P4/mmm TiAlN₂(001) [rock salt (100)] on P4/nmm SnO(001)", "family": "metals on semiconductors and insulators", "design": {"substrate": "SnO", "film": "TiAlN2", "fit": 1}, "method": "One abrupt interface between two stoichiometric slabs in vacuum, at 0 K, with the film strained to the substrate. Indices are on the axes of each space group's standard setting. Each crystal was relaxed beforehand in r²SCAN+rVV10 in VASP. The learned potential PET-MAD ranked its faces and endings, and with D3 chose the arrangement, and but for magnetic metals and some other magnets set the film's thinning and inner displacements and each slab's far face, which DFT holds as they are. r²SCAN+rVV10 in our DFT code (PAW, 480 eV, dipole correction) relaxed up to 6 Å on each side of the interface, and the same atoms of each slab alone, for up to three pairs of endings. The values are those of the pair with the highest work of separation less the cost of its two cuts, which is the potential's less what the bare slabs gain in DFT. Band edges are those of the unstrained bulk crystals in HSE06, plus any spin–orbit shift from r²SCAN in VASP, lined up by the atoms' potentials in each slab's middle, and followed to the interface along any field there.", "check_against_measurements": {"summary": "The barriers were compared with published measurements on 249 pairs, whatever face was measured and with a pair's two barriers related by its measured gap, and were 0.45 eV off for electrons and 0.53 for holes (root mean square), with the largest misses on wide gaps. Their differences between two substrates under one metal beat predicting none, though for electrons only narrowly without the gaps of over 5 eV, but those between two metals on one substrate didn't: they were 0.44 eV off against 0.38, though 70% of those measured at 0.2 eV or more had the right sign. The works were compared with those of 62 pairs, mostly from liquid drops on ceramics or glass and then raised by 28% (the median by which the solid metals' calculated surface energies exceed their liquids' measured surface tensions), and were 0.76 J/m² too high on average, most of all on nitrides, SiC and diamond, and their differences were worse than predicting none (1.04 against 0.54 J/m²). The dipole is unchecked. Where two metals' barriers were calculated to differ by 0.65 eV or more, the measured difference was typically a third of that, so a ranking of metals is the calculation's, and may not hold in real contacts. The 25 electron barriers that were calculated at 0.6 eV or less, with 1.5 eV or more for holes, were 0.5 eV too low on average. About a fifth of the library was added after this comparison: most of its magnets, ordered alloys and semimetals, every crystal of over 24 atoms, and those with Pr, Nd or a noble gas. Eleven electron barriers with those metals, seven of them Cr's, were then 0.77 eV off, or 0.43 without Cr on BN, which was 2.2 eV too low. Three more were stopped unfinished.", "properties": {"electron barrier": {"bar": "missed, with an error in a change of substrate of 0.63 eV, against a bar of 0.40 and 1.31 for predicting no change", "least_change_taken_as_resolved": "0.65 eV"}, "hole barrier": {"bar": "missed, with an error in a change of substrate of 0.80 eV, against a bar of 0.40 and 1.71 for predicting no change", "least_change_taken_as_resolved": "0.8 eV"}}, "failed": {"a barrier's change between two metals on one substrate": "an error of 0.44 eV, against a bar of 0.40 and 0.38 for predicting no change", "work of separation": "an error in a change of 1.04 J/m², against a bar of 0.45 and 0.54 for predicting no change"}}, "known_limit": "Against measurements of liquid metals on crystals with a gap, this method's works of separation did worse than predicting no change. They are those of ideal, clean faces, and can be many times the measured ones, above all on diamond, SiC and nitrides.", "warnings": ["Under this face, TiAlN₂'s ordered cell has planes with unlike shares of Al and Ti, where a random alloy's are alike. So its bare levels and the values belong to this ordering and ending, and needn't be the alloy's.", "TiAlN₂ is a small ordered cell, which stands for a crystal whose mixed atoms are usually disordered.", "Nothing tests how far the two crystals would react in time, or whether this interface could be grown. Other faces, endings or oxygen contents can give very different values."], "caution": "Some of these results are doubtful; see the notes after them.", "substrate": {"formula": "SnO", "space_group": "P4/nmm", "lattice_lengths_A": [3.797, 3.797, 4.771], "face": "(001)", "cells_in_the_ending": 1, "outer_planes_before_relaxing": "Sn, O₂ at 1.2 Å, Sn at 2.3 Å", "on_the_relaxed_bare_face": "each element's outermost atom lies at a depth of 0.0 Å for Sn and 1.2 Å for O", "hse06_gap_eV": 0.24, "r2scan_rvv10_gap_without_spin_orbit_coupling_eV": -0.01, "spin_orbit_coupling_included": true, "bare_ionisation_energy_eV": 4.37, "bare_electron_affinity_eV": 4.13}, "film": {"formula": "TiAlN2", "space_group": "P4/mmm", "lattice_lengths_A": [2.923, 2.923, 4.207], "face": "(001)", "cells_in_the_ending": 1, "outer_planes_before_relaxing": "TiN, AlN at 2.1 Å", "on_the_relaxed_bare_face": "each element's outermost atom lies at a depth of 0.0 Å for N, 0.0 Å for Ti and 2.0 Å for Al", "note": "The lattice lengths are the unstrained crystal's, and the bare levels the strained film's.", "bare_work_function_eV": 1.74}, "fit": "8 cells of TiAlN₂(001) on 5 of SnO(001), with [1-10] along [120], in 72.1 Å² and 196 atoms; the film is strained by +2.7% and +2.7% in the plane and −1.5% along its normal", "values": {"electron_barrier_eV": 0.19, "hole_barrier_eV": 0.06, "work_of_separation_J_per_m2": 0.79, "shortest_distance_across_A": 2.45, "interface_dipole_eV": -2.57}, "standard_errors": {"electron_barrier_eV": 0.2, "hole_barrier_eV": 0.2, "interface_dipole_eV": 0.2}, "definitions": {"electron_barrier_eV": "The substrate's conduction edge less the Fermi level.", "hole_barrier_eV": "The Fermi level less the substrate's valence edge.", "work_of_separation_J_per_m2": "The energy to part the interface into two relaxed slabs, with the film still strained.", "shortest_distance_across_A": "The shortest distance between an atom of the substrate and one of the film.", "interface_dipole_eV": "How far joining raises the film's levels against the substrate's, from where a common vacuum level puts them.", "standard_errors": "Rough allowances for tied endings, a field in a slab, charge in r²SCAN's bands or a semimetal's gap on the k-mesh. They aren't statistical, and leave out the method's own error."}, "search": ["the learned potential PET-MAD, with D3's dispersion, relaxed 32 placings of 2 pairs of endings, and has a work of separation of 0.72 J/m² for this one", "SnO ends, before relaxing and in one cell of its face, in Sn, O₂ at 1.2 Å, Sn at 2.3 Å", "TiAlN₂ ends, before relaxing and in one cell of its face, in TiN, AlN at 2.1 Å", "TiAlN₂'s indices are on its ordered cell's axes, and its (001) is the (100) face of its parent rock salt"], "other_endings": ["in the same DFT with TiAlN₂ ending in AlN, TiN at 2.1 Å, which ranks 0.62 J/m² behind: electron barrier −0.32 eV, hole barrier 0.56 eV, dipole −0.96 eV and work of separation 0.14 J/m², with a bare work function of 2.85 eV for TiAlN₂ and Al–Sn nearest across (its joined cell's furthest atom, of Al, moved 0.19 Å; less sure, for charge in r²SCAN's own bands and a negative barrier)"], "bonding": "shortest distance across 2.45 Å (N–Sn, the film's atom first); contacts within 1.17 times their covalent radii and 0.7 Å of both atoms' shortest: N–Sn 1.4 per nm² at 2.45 Å, Ti–Sn 11.1 per nm² at 2.98–3.11 Å", "structure": {"cell_A": [[3.797, 7.594, 0.0], [-7.594, 3.797, 0.0], [0.0, 0.0, 50.4]], "symbols": "Sn O O Sn Sn O O Sn Sn O O Sn Sn O O Sn Sn O O Sn Sn O O Sn Sn O O Sn Sn O O Sn Sn O O Sn Sn O O Sn Sn O O Sn Sn O O Sn Sn O O Sn Sn O O Sn Sn O O Sn Sn O O Sn Sn O O Sn Sn O O Sn Sn O O Sn Sn O O Sn Sn O O Sn Sn O O Sn Sn O O Sn Sn O O Sn Sn O O Sn Al N Ti N Al N Ti N Al N Ti N Al N Ti N Al N Ti N Al N Ti N Al N Ti N Al N Ti N Al N Ti N Al N Ti N Al N Ti N Al N Ti N Al N Ti N Al N Ti N Al N Ti N Al N Ti N Al N Ti N Al N Ti N Al N Ti N Al N Ti N Al N Ti N Al N Ti N Al N Ti N Al N Ti N", "substrate_atoms": 100, "positions_from_the_learned_potential_A": [[-3.8, 5.7, 7.66], [-3.8, 3.8, 8.82], [-1.9, 5.7, 8.82], [-1.9, 3.8, 9.97], [-3.8, 5.7, 12.56], [-3.8, 3.8, 13.72], [-1.9, 5.7, 13.72], [-1.9, 3.8, 14.87], [-3.8, 5.7, 17.34], [-3.8, 3.8, 18.49], [-1.9, 5.7, 18.49], [-1.9, 3.8, 19.64], [-3.8, 5.7, 22.11], [-3.8, 3.8, 23.26], [-1.9, 5.7, 23.26], [-1.9, 3.8, 24.41], [-3.82, 5.72, 26.95], [-3.81, 3.79, 28.09], [-1.9, 5.69, 28.1], [-1.94, 3.79, 29.21], [-3.8, 9.5, 7.66], [-3.8, 7.6, 8.82], [-1.9, 9.5, 8.82], [-1.9, 7.6, 9.97], [-3.8, 9.49, 12.56], [-3.8, 7.59, 13.72], [-1.9, 9.49, 13.72], [-1.9, 7.59, 14.87], [-3.8, 9.49, 17.34], [-3.8, 7.59, 18.49], [-1.9, 9.49, 18.49], [-1.9, 7.59, 19.64], [-3.8, 9.49, 22.11], [-3.8, 7.59, 23.26], [-1.9, 9.49, 23.26], [-1.9, 7.59, 24.41], [-3.79, 9.46, 26.95], [-3.8, 7.6, 28.19], [-1.88, 9.45, 28.11], [-1.84, 7.56, 29.24], [-0.0, 1.9, 7.66], [-0.01, 0.0, 8.82], [-5.7, 5.7, 8.82], [-5.7, 3.8, 9.97], [-0.0, 1.9, 12.56], [0.0, 0.0, 13.72], [-5.7, 5.7, 13.72], [-5.7, 3.8, 14.87], [-0.0, 1.9, 17.34], [0.0, 0.0, 18.49], [-5.7, 5.7, 18.49], [-5.7, 3.8, 19.64], [-0.0, 1.9, 22.11], [0.0, 0.0, 23.26], [-5.7, 5.7, 23.26], [-5.7, 3.8, 24.41], [0.03, 1.9, 26.93], [-3.77, 11.37, 28.12], [-5.7, 5.69, 28.18], [-5.68, 3.74, 29.24], [-0.0, 5.7, 7.66], [-0.01, 3.8, 8.82], [1.89, 5.7, 8.82], [1.89, 3.8, 9.97], [-0.0, 5.7, 12.56], [-0.0, 3.8, 13.72], [1.9, 5.7, 13.72], [1.9, 3.8, 14.87], [-0.0, 5.7, 17.34], [-0.0, 3.8, 18.49], [1.9, 5.7, 18.49], [1.9, 3.8, 19.64], [-0.0, 5.7, 22.11], [-0.0, 3.8, 23.26], [1.9, 5.7, 23.26], [1.9, 3.8, 24.41], [0.01, 5.69, 26.91], [-0.03, 3.81, 28.11], [1.9, 5.72, 28.12], [1.85, 3.83, 29.26], [-3.8, 1.9, 7.66], [-0.01, 7.6, 8.82], [-1.9, 1.9, 8.82], [1.89, 7.6, 9.97], [-0.0, 9.49, 12.56], [-0.0, 7.59, 13.72], [-1.9, 1.9, 13.72], [1.9, 7.59, 14.87], [-0.0, 9.49, 17.34], [-0.0, 7.59, 18.49], [-1.9, 1.9, 18.49], [1.9, 7.59, 19.64], [-0.0, 9.49, 22.11], [-0.0, 7.59, 23.26], [-1.9, 1.9, 23.26], [1.9, 7.59, 24.41], [0.0, 9.47, 26.9], [0.03, 7.59, 28.1], [-1.89, 1.9, 28.08], [1.94, 7.64, 29.22], [-4.37, 4.59, 42.65], [-2.48, 3.64, 42.74], [-2.47, 3.64, 40.63], [-4.37, 4.59, 40.61], [-4.37, 4.59, 38.58], [-2.47, 3.64, 38.58], [-2.47, 3.63, 36.53], [-4.37, 4.58, 36.53], [-4.36, 4.57, 34.48], [-2.47, 3.63, 34.47], [-2.46, 3.64, 32.43], [-4.37, 4.6, 32.5], [-2.47, 8.39, 42.65], [-0.58, 7.43, 42.74], [-0.57, 7.43, 40.63], [-2.47, 8.38, 40.61], [-2.47, 8.38, 38.58], [-0.57, 7.43, 38.58], [-0.57, 7.44, 36.53], [-2.47, 8.38, 36.53], [-2.46, 8.39, 34.5], [-0.58, 7.44, 34.48], [-0.6, 7.44, 32.47], [-2.49, 8.4, 32.52], [-3.42, 1.74, 42.65], [-1.53, 0.79, 42.74], [-1.52, 0.79, 40.63], [-3.42, 1.74, 40.61], [-3.42, 1.74, 38.58], [-1.52, 0.79, 38.58], [-1.53, 0.79, 36.53], [-3.42, 1.74, 36.53], [-3.42, 1.74, 34.46], [-1.54, 0.79, 34.47], [2.26, 8.36, 32.45], [-3.44, 1.74, 32.46], [-0.57, 2.69, 42.65], [-6.28, 5.53, 42.74], [-6.27, 5.53, 40.63], [-0.58, 2.69, 40.61], [-0.57, 2.69, 38.58], [-6.27, 5.53, 38.58], [-6.28, 5.53, 36.53], [-0.58, 2.69, 36.53], [-0.59, 2.68, 34.47], [-6.28, 5.53, 34.49], [-6.27, 5.53, 32.5], [-0.56, 2.68, 32.48], [-1.52, 5.54, 42.65], [0.37, 4.59, 42.74], [0.37, 4.59, 40.63], [-1.52, 5.53, 40.61], [-1.52, 5.53, 38.58], [0.38, 4.59, 38.58], [0.37, 4.58, 36.53], [-1.52, 5.53, 36.53], [-1.52, 5.52, 34.48], [0.36, 4.58, 34.49], [0.39, 4.58, 32.5], [-1.52, 5.54, 32.5], [1.33, 6.49, 42.65], [-4.38, 9.33, 42.74], [-4.37, 9.33, 40.63], [1.32, 6.48, 40.61], [1.32, 6.48, 38.58], [-4.37, 9.33, 38.58], [-4.37, 9.34, 36.53], [1.32, 6.49, 36.53], [1.31, 6.5, 34.49], [-4.38, 9.34, 34.5], [-4.38, 9.33, 32.53], [1.31, 6.46, 32.5], [-7.22, 3.64, 42.65], [-5.33, 2.69, 42.74], [-5.32, 2.69, 40.63], [-7.22, 3.64, 40.61], [-7.22, 3.64, 38.58], [-5.32, 2.69, 38.58], [-5.32, 2.69, 36.53], [-7.22, 3.64, 36.53], [-7.23, 3.64, 34.49], [-5.31, 2.69, 34.48], [-5.33, 2.71, 32.47], [-7.23, 3.63, 32.5], [-5.32, 7.44, 42.65], [-3.43, 6.48, 42.74], [-3.42, 6.48, 40.63], [-5.32, 7.43, 40.61], [-5.32, 7.43, 38.58], [-3.42, 6.48, 38.58], [-3.42, 6.48, 36.53], [-5.32, 7.43, 36.54], [-5.33, 7.43, 34.51], [-3.41, 6.48, 34.5], [-3.42, 6.49, 32.52], [-5.31, 7.43, 32.55]], "relaxed_positions_A": [[-3.8, 5.7, 7.66], [-3.8, 3.8, 8.82], [-1.9, 5.7, 8.82], [-1.9, 3.8, 9.97], [-3.8, 5.7, 12.56], [-3.8, 3.8, 13.72], [-1.9, 5.7, 13.72], [-1.9, 3.8, 14.87], [-3.8, 5.7, 17.34], [-3.8, 3.8, 18.49], [-1.9, 5.7, 18.49], [-1.9, 3.8, 19.64], [-3.8, 5.7, 22.11], [-3.8, 3.8, 23.26], [-1.9, 5.7, 23.26], [-1.9, 3.8, 24.41], [-3.78, 5.76, 26.86], [-3.72, 3.75, 27.92], [-1.89, 5.68, 28.08], [-1.9, 3.74, 29.03], [-3.8, 9.5, 7.66], [-3.8, 7.6, 8.82], [-1.9, 9.5, 8.82], [-1.9, 7.6, 9.97], [-3.8, 9.49, 12.56], [-3.8, 7.59, 13.72], [-1.9, 9.49, 13.72], [-1.9, 7.59, 14.87], [-3.8, 9.49, 17.34], [-3.8, 7.59, 18.49], [-1.9, 9.49, 18.49], [-1.9, 7.59, 19.64], [-3.8, 9.49, 22.11], [-3.8, 7.59, 23.26], [-1.9, 9.49, 23.26], [-1.9, 7.59, 24.41], [-3.83, 9.47, 26.87], [-3.68, 7.63, 27.99], [-1.84, 9.5, 27.96], [-1.85, 7.6, 29.07], [-0.0, 1.9, 7.66], [-0.01, 0.0, 8.82], [-5.7, 5.7, 8.82], [-5.7, 3.8, 9.97], [0.0, 1.9, 12.56], [0.0, 0.0, 13.72], [-5.7, 5.7, 13.72], [-5.7, 3.8, 14.87], [0.0, 1.9, 17.34], [0.0, 0.0, 18.49], [-5.7, 5.7, 18.49], [-5.7, 3.8, 19.64], [0.0, 1.9, 22.11], [0.0, 0.0, 23.26], [-5.7, 5.7, 23.26], [-5.7, 3.8, 24.41], [0.12, 1.92, 26.88], [-3.73, 11.39, 28.08], [-5.6, 5.59, 27.99], [-5.6, 3.76, 29.05], [-0.0, 5.7, 7.66], [-0.01, 3.8, 8.82], [1.89, 5.7, 8.82], [1.89, 3.8, 9.97], [0.0, 5.7, 12.56], [0.0, 3.8, 13.72], [1.9, 5.7, 13.72], [1.9, 3.8, 14.87], [0.0, 5.7, 17.34], [0.0, 3.8, 18.49], [1.9, 5.7, 18.49], [1.9, 3.8, 19.64], [0.0, 5.7, 22.11], [0.0, 3.8, 23.26], [1.9, 5.7, 23.26], [1.9, 3.8, 24.41], [0.06, 5.61, 26.89], [-0.11, 3.75, 27.96], [1.91, 5.83, 27.95], [2.17, 3.7, 29.84], [-3.8, 1.9, 7.66], [-0.01, 7.6, 8.82], [-1.9, 1.9, 8.82], [1.89, 7.6, 9.97], [0.0, 9.49, 12.56], [0.0, 7.59, 13.72], [-1.9, 1.9, 13.72], [1.9, 7.59, 14.87], [0.0, 9.49, 17.34], [0.0, 7.59, 18.49], [-1.9, 1.9, 18.49], [1.9, 7.59, 19.64], [0.0, 9.49, 22.11], [0.0, 7.59, 23.26], [-1.9, 1.9, 23.26], [1.9, 7.59, 24.41], [0.02, 9.45, 26.76], [-0.01, 7.59, 27.97], [-1.89, 1.83, 27.92], [1.93, 7.61, 29.05], [-4.52, 4.66, 42.28], [-2.63, 3.71, 42.37], [-2.62, 3.71, 40.26], [-4.52, 4.66, 40.24], [-4.52, 4.66, 38.2], [-2.62, 3.71, 38.2], [-2.59, 3.74, 36.13], [-4.52, 4.66, 36.16], [-4.51, 4.66, 34.08], [-2.61, 3.7, 34.09], [-2.57, 3.68, 31.98], [-4.49, 4.66, 32.12], [-2.62, 8.46, 42.28], [-0.73, 7.5, 42.37], [-0.73, 7.5, 40.26], [-2.62, 8.45, 40.24], [-2.62, 8.45, 38.2], [-0.72, 7.5, 38.2], [-0.75, 7.47, 36.13], [-2.62, 8.46, 36.16], [-2.62, 8.46, 34.09], [-0.73, 7.51, 34.09], [-0.79, 7.53, 31.99], [-2.63, 8.49, 32.14], [-3.57, 1.81, 42.28], [-1.68, 0.86, 42.37], [-1.67, 0.86, 40.26], [-3.57, 1.81, 40.24], [-3.57, 1.81, 38.2], [-1.67, 0.86, 38.2], [-1.64, 0.84, 36.13], [-3.57, 1.81, 36.16], [-3.57, 1.81, 34.08], [-1.68, 0.86, 34.08], [2.09, 8.4, 31.98], [-3.58, 1.81, 32.05], [-0.72, 2.76, 42.28], [-6.43, 5.6, 42.37], [-6.42, 5.6, 40.26], [-0.73, 2.76, 40.24], [-0.72, 2.76, 38.2], [-6.42, 5.6, 38.2], [-6.45, 5.55, 36.14], [-0.72, 2.75, 36.16], [-0.73, 2.74, 34.07], [-6.43, 5.58, 34.1], [-6.43, 5.62, 31.99], [-0.72, 2.73, 32.1], [-1.67, 5.61, 42.28], [0.22, 4.66, 42.37], [0.22, 4.66, 40.26], [-1.67, 5.6, 40.24], [-1.67, 5.6, 38.2], [0.23, 4.66, 38.2], [0.17, 4.68, 36.14], [-1.67, 5.6, 36.16], [-1.68, 5.6, 34.04], [0.19, 4.66, 34.1], [0.25, 4.67, 32.02], [-1.67, 5.6, 32.08], [1.18, 6.56, 42.28], [-4.53, 9.4, 42.37], [-4.52, 9.4, 40.26], [1.17, 6.55, 40.24], [1.17, 6.55, 38.2], [-4.52, 9.4, 38.2], [-4.49, 9.46, 36.14], [1.17, 6.55, 36.16], [1.16, 6.56, 34.08], [-4.52, 9.43, 34.11], [-4.51, 9.38, 32.02], [1.14, 6.54, 32.12], [-7.37, 3.71, 42.28], [-5.48, 2.76, 42.37], [-5.47, 2.76, 40.26], [-7.37, 3.71, 40.24], [-7.37, 3.71, 38.2], [-5.47, 2.76, 38.2], [-5.51, 2.78, 36.13], [-7.37, 3.71, 36.16], [-7.37, 3.71, 34.04], [-5.46, 2.77, 34.09], [-5.46, 2.82, 32.0], [-7.38, 3.7, 32.08], [-5.47, 7.51, 42.28], [-3.58, 6.55, 42.37], [-3.57, 6.55, 40.26], [-5.47, 7.5, 40.24], [-5.47, 7.5, 38.2], [-3.57, 6.55, 38.2], [-3.52, 6.53, 36.14], [-5.47, 7.5, 36.16], [-5.47, 7.5, 34.17], [-3.55, 6.54, 34.1], [-3.59, 6.55, 31.99], [-5.47, 7.5, 32.29]], "largest_force_eV_per_A": 0.072}, "notes_on_the_results": {"warnings": ["r²SCAN all but closes SnO's gap, so its edges are less sure.", "The Fermi level has reached r²SCAN's own valence band, whose carriers hold it back, so the barriers are less sure. The edges are read just behind the relaxed atoms."]}, "run_times": ["structure search with the learned potential PET-MAD and D3 (196 atoms): 332 s on 16 vCPUs (AMD EPYC).", "r²SCAN+rVV10 potentials and edges of a bulk crystal in our DFT code (4 atoms): 7 s on 16 vCPUs (Intel Xeon).", "HSE06 band edges of a bulk crystal in our DFT code (4 atoms): 8 s on 16 vCPUs (AMD EPYC).", "r²SCAN+rVV10 relaxation of a slab in our DFT code, 6 runs (96 to 196 atoms): 68 to 2,265 s each on 16 vCPUs (AMD EPYC, Intel Xeon).", "r²SCAN+rVV10 single point of a slab in our DFT code, 2 runs (196 atoms): 240 to 285 s each on 60 vCPUs (Intel Xeon).", "r²SCAN+rVV10 single point of a slab in our DFT code, 3 runs (96 to 100 atoms): 67 to 116 s each on 16 vCPUs (AMD EPYC, Intel Xeon)."]}